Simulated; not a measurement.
{"subject": "Diffusion of N along the Σ13 (510)[001] symmetric tilt boundary of Mo (bcc)", "series": ["Solutes and the host's own atoms diffusing along the Σ13 (510)[001] symmetric tilt boundary of Mo (bcc), in which the moving element changes", "Diffusion of N along grain boundaries of Mo (bcc), in which the boundary changes", "Diffusion of N along the Σ13 (510)[001] symmetric tilt boundary of metals, in which the host changes"], "method": "Plane-wave PAW r²SCAN, at a cutoff of 510 eV, with no spin–orbit coupling, zero-point energy, tunnelling or entropy. The periodic cell has 126 sites and one defect, 9.3 Å from its images. Its size is fixed, as are the atoms at its second boundary, 13.2 Å away. The perfect crystal's cell has 128 sites, and meshes that are about as dense. A learned potential proposed the defect's forms and the hops between them, some of several atoms at once, within about 4.5 Å of the boundary. An optimiser of ours then relaxed on r²SCAN's forces the forms that might be lowest, and the forms and saddles of the lowest routes, aiming at 0.03 eV/Å, on 6 k-points and with a Gaussian smearing of 0.25 eV. Those runs had no spin. Hops in which atoms pass from site to site in a ring round the cell were left out. Each relaxed hop was traced from end to end, in steps that move no atom by more than about 1 Å, so a short one may have no points but its ends and its top. No frequencies were calculated. Each energy is a single point on 30 k-points, with a search for lower electronic states, extrapolated from a smearing of 0.15 eV. There the program solves a few k-points and interpolates to the rest, and the search's trials take a coarser mesh. The other methods are such single points on r²SCAN's deciding structures, on 30 k-points, scaled to their own volume of Mo: PBEsol (480 eV, lengths × 0.9932) and RPBE (480 eV, lengths × 1.008). Lengths, charges and moments are r²SCAN's. A route is a chain of hops that carries N on without end, at least partly along the named direction, and its migration barrier is its highest point over that defect's lowest form. Each activation energy counts from the lowest state in its own cell, so where the boundary binds the mover it can have a higher one than the crystal and still carry more. An activation energy adds the cost of forming that defect from the lowest state of N in the same cell, with the host's atoms taken from or given to the perfect crystal. N was made to travel only as an interstitial.", "known_errors": "In random cases without a gap, a second search, twice as hard and on another potential, changed the easiest direction's value by 0.03 eV on average (2% of the mean value), and by over 0.1 eV in 4 of 32, and the other direction's by 0.02 eV on average (1% of the mean value), and by over 0.1 eV in 3 of 32. In tests, mostly of metals' grain boundaries, a new search in a cell of about twice the area changed the easiest direction's value by 0.15 eV on average (8% of the mean value), and by over 0.1 eV in 7 of 12, and the other direction's by 0.13 eV on average (6% of the mean value), and by over 0.1 eV in 3 of 11. One ordered boundary or interface at 0 K isn't a real one, which is more disordered and has many routes.", "lab_check": "This sort missed its lab check, of activation energies in metals. Differences between guests in one metal were off by 0.41 eV, or 148% of their measured size. Differences between metals' self-diffusion were off by 0.50 eV, or 54% of their measured size. Most guests' measurements are of the triple product, which includes segregation, and were compared with the route's top over the guest in the perfect crystal. The median of three of our higher-energy boundaries stood for a polycrystal. Each was taken in its easiest direction, though a real polycrystal needs the harder ones too.", "clean_boundary": {"method": "r²SCAN", "crystal": "bcc", "sigma": 13, "disorientation_deg": 22.62, "energy_J_m2": 1.951, "excess_volume_A": 0.21, "work_of_separation_J_m2": 4.9, "roomiest_hole_radius_A": 2.31, "roomiest_hole_radius_in_the_bulk_A": 1.76, "repeat_in_coincidence_cells": 1, "found_by": "A search of 3,068 trials on interatomic potentials, ranked by the learned PET-MAD, varied the grains' slide, the boundary's number of atoms and its repeat, at the crystal's composition. r²SCAN relaxed the lowest candidates, and this is the lowest of those that ended soundly, or the simplest that ties with it."}, "in_the_perfect_crystal": [{"defect": "N on a site", "searched": {"PET-MAD": {"starts": 5, "forms": 1}, "r²SCAN": {"forms": 1}}, "forms": [{"form": "A", "N": {"neighbours_A": {"Mo": [2.03, 2.12, 2.12, 2.12, 2.12]}, "next_atom_beyond_those_A": 3.45, "Voronoi_volume_A3": 12.8, "from_the_nearest_Mo_site_A": 1.37, "Bader_charge_e": -1.41}, "over_the_lowest_form_eV": {"r²SCAN": 0.0}}], "lowest_form_over_the_lowest_state_of_N_here_eV": {"r²SCAN": 1.05, "PBEsol": 0.96, "RPBE": 0.87}}, {"defect": "N as an interstitial", "searched": {"PET-MAD": {"starts": 18, "forms": 1, "paths": 10}, "r²SCAN": {"forms": 1, "paths": 1}}, "forms": [{"form": "A", "N": {"neighbours_A": {"Mo": [1.93, 1.93, 2.19, 2.19, 2.19, 2.19]}, "next_atom_beyond_those_A": 3.54, "Voronoi_volume_A3": 9.2, "Bader_charge_e": -1.54}, "over_the_lowest_form_eV": {"r²SCAN": 0.0}}], "lowest_form_over_the_lowest_state_of_N_here_eV": {"r²SCAN": 0.0, "PBEsol": 0.0, "RPBE": 0.0}, "main_hops": [{"hop": 1, "between_forms": ["A", "A"], "atoms_that_move_A": [["N", 1.57]], "N_at_the_top": {"neighbours_A": {"Mo": [1.95, 1.95, 1.95, 1.95]}, "next_atom_beyond_those_A": 2.87, "Voronoi_volume_A3": 10.0, "Bader_charge_e": -1.44}, "top_over_its_two_ends_eV": {"r²SCAN": [0.79, 0.79]}, "top_over_the_lowest_form_eV": {"r²SCAN": 0.79}}], "lowest_route_in_any_direction": {"hops_in_a_repeat": 2, "repeat_A": 3.15, "highest_hop": 1, "migration_barrier_eV": {"r²SCAN": 0.79, "PBEsol": 0.79, "RPBE": 0.68}}}], "at_the_boundary": [{"defect": "N on a site", "searched": {"PET-MAD": {"starts": 24, "forms": 11}, "r²SCAN": {"forms": 3}}, "forms": [{"form": "A", "N": {"height_A": 0.81, "neighbours_A": {"Mo": [1.99, 2.0, 2.01, 2.01]}, "next_atom_beyond_those_A": 3.41, "Voronoi_volume_A3": 13.4, "from_the_nearest_Mo_site_A": 1.45, "Bader_charge_e": -1.4}, "over_the_lowest_form_eV": {"r²SCAN": 0.0}}], "lowest_form_over_the_lowest_state_of_N_here_eV": {"r²SCAN": 0.5, "PBEsol": 0.62, "RPBE": 0.46}}, {"defect": "N as an interstitial", "searched": {"PET-MAD": {"starts": 104, "forms": 25, "paths": 204}, "r²SCAN": {"forms": 11, "paths": 11, "further_tops_looked_at": 8}}, "forms": [{"form": "A", "N": {"height_A": 1.65, "neighbours_A": {"Mo": [2.04, 2.08, 2.15, 2.15, 2.16, 2.16]}, "next_atom_beyond_those_A": 3.36, "Voronoi_volume_A3": 9.7, "Bader_charge_e": -1.56}, "over_the_lowest_form_eV": {"r²SCAN": 0.0}}, {"form": "B", "N": {"height_A": 0.0, "neighbours_A": {"Mo": [2.13, 2.14, 2.29, 2.29, 2.48, 2.49, 2.49, 2.5]}, "next_atom_beyond_those_A": 3.39, "Voronoi_volume_A3": 10.7, "Bader_charge_e": -1.48}, "over_the_lowest_form_eV": {"r²SCAN": 0.03}}, {"form": "C", "N": {"height_A": 0.73, "neighbours_A": {"Mo": [1.92, 1.97, 2.11, 2.11, 2.3]}, "next_atom_beyond_those_A": 3.42, "Voronoi_volume_A3": 11.8, "Bader_charge_e": -1.44}, "over_the_lowest_form_eV": {"r²SCAN": 0.05}}, {"form": "D", "N": {"height_A": 3.59, "neighbours_A": {"Mo": [2.01, 2.02, 2.16, 2.17, 2.18, 2.19]}, "next_atom_beyond_those_A": 3.45, "Voronoi_volume_A3": 9.7, "Bader_charge_e": -1.53}, "over_the_lowest_form_eV": {"r²SCAN": 0.75}}, {"form": "E", "N": {"height_A": 1.51, "neighbours_A": {"Mo": [2.03, 2.06, 2.09, 2.1, 2.16, 2.17]}, "next_atom_beyond_those_A": 3.25, "Voronoi_volume_A3": 9.3, "Bader_charge_e": -1.53}, "over_the_lowest_form_eV": {"r²SCAN": 0.88}}, {"form": "F", "N": {"height_A": 2.69, "neighbours_A": {"Mo": [1.99, 2.0, 2.13, 2.13, 2.13, 2.13]}, "next_atom_beyond_those_A": 3.38, "Voronoi_volume_A3": 9.2, "Bader_charge_e": -1.54}, "over_the_lowest_form_eV": {"r²SCAN": 0.91}}, {"form": "G", "N": {"height_A": 3.09, "neighbours_A": {"Mo": [1.98, 1.98, 2.15, 2.16, 2.19, 2.19]}, "next_atom_beyond_those_A": 3.45, "Voronoi_volume_A3": 9.5, "Bader_charge_e": -1.53}, "over_the_lowest_form_eV": {"r²SCAN": 1.2}}, {"form": "H", "N": {"height_A": 3.46, "neighbours_A": {"Mo": [1.92, 1.92, 2.17, 2.17, 2.19, 2.22]}, "next_atom_beyond_those_A": 3.48, "Voronoi_volume_A3": 9.2, "Bader_charge_e": -1.55}, "over_the_lowest_form_eV": {"r²SCAN": 1.95}}, {"form": "I", "N": {"height_A": 2.96, "neighbours_A": {"Mo": [1.92, 1.92, 2.12, 2.13, 2.24, 2.25]}, "next_atom_beyond_those_A": 3.39, "Voronoi_volume_A3": 9.2, "Bader_charge_e": -1.53}, "over_the_lowest_form_eV": {"r²SCAN": 1.98}}], "lowest_form_over_the_lowest_state_of_N_here_eV": {"r²SCAN": 0.0, "PBEsol": 0.0, "RPBE": 0.0}, "main_hops": [{"hop": 1, "between_forms": ["C", "B"], "atoms_that_move_A": [["N", 1.74]], "N_at_the_top": {"height_A": 0.33, "neighbours_A": {"Mo": [1.92, 2.05, 2.1, 2.14]}, "next_atom_beyond_those_A": 2.79, "Voronoi_volume_A3": 12.1, "Bader_charge_e": -1.38}, "top_over_its_two_ends_eV": {"r²SCAN": [0.71, 0.73]}, "top_over_the_lowest_form_eV": {"r²SCAN": 0.76}}, {"hop": 2, "between_forms": ["F", "D"], "atoms_that_move_A": [["N", 1.9]], "N_at_the_top": {"height_A": 3.08, "neighbours_A": {"Mo": [2.02, 2.03, 2.03]}, "next_atom_beyond_those_A": 2.58, "Voronoi_volume_A3": 11.2, "Bader_charge_e": -1.35}, "top_over_its_two_ends_eV": {"r²SCAN": [1.3, 1.46]}, "top_over_the_lowest_form_eV": {"r²SCAN": 2.2}}, {"hop": 3, "between_forms": ["E", "I"], "atoms_that_move_A": [["N", 1.46]], "N_at_the_top": {"height_A": 2.38, "neighbours_A": {"Mo": [1.94, 1.94, 2.0, 2.12, 2.45]}, "next_atom_beyond_those_A": 2.86, "Voronoi_volume_A3": 10.0, "Bader_charge_e": -1.43}, "top_over_its_two_ends_eV": {"r²SCAN": [1.34, 0.24]}, "top_over_the_lowest_form_eV": {"r²SCAN": 2.22}}, {"hop": 4, "between_forms": ["G", "I"], "atoms_that_move_A": [["N", 1.52]], "N_at_the_top": {"height_A": 2.81, "neighbours_A": {"Mo": [1.97, 1.98, 1.98, 2.08]}, "next_atom_beyond_those_A": 2.47, "Voronoi_volume_A3": 10.2, "Bader_charge_e": -1.43}, "top_over_its_two_ends_eV": {"r²SCAN": [1.13, 0.34]}, "top_over_the_lowest_form_eV": {"r²SCAN": 2.32}}, {"hop": 5, "between_forms": ["G", "H"], "atoms_that_move_A": [["N", 1.54]], "N_at_the_top": {"height_A": 3.18, "neighbours_A": {"Mo": [1.95, 1.95, 1.95, 2.07]}, "next_atom_beyond_those_A": 2.58, "Voronoi_volume_A3": 10.1, "Bader_charge_e": -1.46}, "top_over_its_two_ends_eV": {"r²SCAN": [1.17, 0.41]}, "top_over_the_lowest_form_eV": {"r²SCAN": 2.36}}], "lowest_route_along_[001]": {"hops_in_a_repeat": 3, "repeat_A": {"[001]": 3.15, "[1-50]": 0.0}, "highest_hop": 1, "migration_barrier_eV": {"r²SCAN": 0.76, "PBEsol": 0.79, "RPBE": 0.69}}, "lowest_route_along_[1-50]": {"hops_in_a_repeat": 7, "repeat_A": {"[001]": 1.58, "[1-50]": 8.03}, "highest_hop": 5, "migration_barrier_eV": {"r²SCAN": 2.36, "PBEsol": 2.41, "RPBE": 2.15}}}], "result": {"in the perfect crystal": {"carried_in_r²SCAN_by": "N as an interstitial", "activation_energy_eV": {"r²SCAN": 0.79, "PBEsol": 0.79, "RPBE": 0.68}}, "along [001]": {"carried_in_r²SCAN_by": "N as an interstitial", "activation_energy_eV": {"r²SCAN": 0.76, "PBEsol": 0.79, "RPBE": 0.69}}, "along [1-50]": {"carried_in_r²SCAN_by": "N as an interstitial", "activation_energy_eV": {"r²SCAN": 2.36, "PBEsol": 2.41, "RPBE": 2.15}}, "segregation_energy_eV_negative_if_bound": {"r²SCAN": -1.93, "PBEsol": -1.93, "RPBE": -1.79}, "easiest_top_over_the_lowest_state_in_the_perfect_crystal_eV": {"r²SCAN": -1.17, "PBEsol": -1.14, "RPBE": -1.1}, "easiest_direction_less_the_perfect_crystal_eV": {"r²SCAN": -0.03, "PBEsol": 0.0, "RPBE": 0.01}, "agreement": "In r²SCAN, PBEsol and RPBE the difference is within 0.05 eV of zero.", "with_the_segregation_energy_counted": {"about": "That difference plus the segregation energy is the change in the activation energy of the flux of N, while it's dilute and in equilibrium with the perfect crystal. A strongly bound one soon fills its sites, and then gains less.", "easiest_direction_less_the_perfect_crystal_eV": {"r²SCAN": -1.96, "PBEsol": -1.93, "RPBE": -1.79}, "agreement": "The methods agree on the sign. In r²SCAN, PBEsol and RPBE that flux has a lower activation energy along the boundary. They span 0.17 eV, or 9% of the largest."}, "log10_rates": {"about": "The common logarithm of (kT/h) exp(−E/kT), per second, with that activation energy as E. The prefactor is assumed, and entropies and correlation are left out, so it may be off by a few powers of ten.", "at_100_C": {"easiest direction": {"r²SCAN": 2.6, "PBEsol": 2.2, "RPBE": 3.6, "spread": 1.4}, "perfect crystal": {"r²SCAN": 2.2, "PBEsol": 2.2, "RPBE": 3.7, "spread": 1.5}}, "at_400_C": {"easiest direction": {"r²SCAN": 7.5, "PBEsol": 7.2, "RPBE": 8.0, "spread": 0.8}, "perfect crystal": {"r²SCAN": 7.2, "PBEsol": 7.2, "RPBE": 8.1, "spread": 0.9}}}}, "structures": {"of": "N as an interstitial, at the boundary, relaxed in r²SCAN", "cell_A": [[4.7262, 8.0329, 0.0], [-4.7262, 8.0329, 0.0], [0.0, 0.0, 26.3832]], "boundary_at_z_A": 13.19, "symbols": "Mo Mo Mo Mo Mo Mo Mo Mo Mo Mo Mo Mo Mo Mo Mo Mo Mo Mo Mo Mo Mo Mo Mo Mo Mo Mo Mo Mo Mo Mo Mo Mo Mo Mo Mo Mo Mo Mo Mo Mo Mo Mo Mo Mo Mo Mo Mo Mo Mo Mo Mo Mo Mo Mo Mo Mo Mo Mo Mo Mo Mo Mo Mo Mo Mo Mo Mo Mo Mo Mo Mo Mo Mo Mo Mo Mo Mo Mo Mo Mo Mo Mo Mo Mo Mo Mo Mo Mo Mo Mo Mo Mo Mo Mo Mo Mo Mo Mo Mo Mo Mo Mo Mo Mo Mo Mo Mo Mo Mo Mo Mo Mo Mo Mo Mo Mo Mo Mo Mo Mo Mo Mo Mo Mo Mo Mo N", "lowest_form_A": [[0.0, 6.82, 0.0], [1.58, 1.94, 0.0], [0.0, 3.78, 1.27], [0.0, 0.58, 1.61], [0.0, 0.58, 24.78], [0.0, 3.78, 25.11], [-1.58, 14.86, 0.0], [0.0, 9.97, 0.0], [-1.58, 11.81, 1.27], [-1.58, 8.61, 1.61], [-1.58, 8.61, 24.78], [-1.58, 11.81, 25.11], [1.58, 14.86, 0.0], [3.15, 9.97, 0.0], [1.58, 11.81, 1.27], [1.58, 8.61, 1.61], [1.58, 8.61, 24.78], [1.58, 11.81, 25.11], [1.58, 5.63, 2.18], [1.58, 2.46, 2.97], [0.0, 7.41, 3.44], [-0.0, 4.36, 4.16], [-0.0, 1.23, 4.72], [1.58, 6.19, 5.31], [1.57, 3.1, 5.97], [1.57, 0.01, 6.57], [-0.0, 4.96, 7.18], [-0.0, 1.87, 7.83], [1.57, 6.82, 8.43], [1.57, 3.71, 8.99], [1.57, 0.64, 9.68], [-0.0, 5.6, 10.2], [-0.01, 2.45, 10.93], [1.58, 7.48, 11.56], [1.57, 4.3, 11.91], [1.57, 1.29, 12.83], [-0.01, 6.14, 13.18], [1.58, 4.32, 14.45], [1.58, 7.47, 14.8], [0.05, 2.38, 15.4], [0.0, 5.57, 16.16], [1.58, 0.56, 16.88], [1.58, 3.67, 17.39], [1.58, 6.8, 17.94], [-0.01, 1.85, 18.56], [0.01, 4.94, 19.19], [1.58, -0.02, 19.86], [1.58, 3.08, 20.41], [1.58, 6.18, 21.06], [0.0, 1.22, 21.66], [0.0, 4.34, 22.22], [0.0, 7.41, 22.94], [1.58, 2.46, 23.42], [1.58, 5.63, 24.2], [-0.0, 13.66, 2.18], [0.0, 10.5, 2.97], [-1.58, 15.45, 3.44], [-1.58, 12.39, 4.16], [-1.58, 9.26, 4.72], [-0.0, 14.22, 5.31], [-0.0, 11.13, 5.97], [-0.0, 8.05, 6.58], [-1.58, 13.0, 7.18], [-1.58, 9.9, 7.83], [-0.0, 14.86, 8.42], [-0.0, 11.74, 9.0], [0.0, 8.67, 9.7], [-1.58, 13.63, 10.2], [-1.58, 10.48, 10.93], [0.0, 15.52, 11.55], [0.0, 12.32, 11.91], [0.03, 9.31, 13.14], [-1.56, 14.17, 13.18], [-0.01, 12.28, 14.45], [0.03, 15.53, 14.8], [-1.61, 10.41, 15.4], [-1.57, 13.6, 16.16], [0.01, 8.64, 16.68], [0.0, 11.71, 17.36], [-0.01, 14.82, 17.96], [-1.56, 9.88, 18.56], [-1.58, 12.97, 19.19], [0.0, 8.02, 19.81], [0.01, 11.11, 20.4], [0.0, 14.21, 21.07], [-1.57, 9.25, 21.66], [-1.57, 12.38, 22.22], [-1.58, 15.44, 22.94], [0.0, 10.49, 23.41], [0.0, 13.66, 24.2], [3.15, 13.66, 2.18], [3.15, 10.5, 2.97], [1.58, 15.45, 3.44], [1.57, 12.39, 4.16], [1.58, 9.26, 4.73], [3.15, 14.22, 5.31], [3.15, 11.13, 5.97], [3.15, 8.05, 6.58], [1.57, 12.99, 7.18], [1.57, 9.9, 7.83], [3.15, 14.86, 8.42], [3.15, 11.74, 9.0], [3.15, 8.67, 9.71], [1.57, 13.63, 10.18], [1.57, 10.47, 10.96], [3.15, 15.52, 11.55], [3.14, 12.32, 11.91], [3.12, 9.31, 13.14], [1.58, 14.11, 13.16], [3.18, 12.28, 14.45], [3.12, 15.53, 14.8], [1.58, 10.44, 15.39], [1.58, 13.59, 16.17], [3.15, 8.65, 16.68], [3.16, 11.71, 17.36], [3.16, 14.82, 17.96], [1.58, 9.88, 18.53], [1.58, 12.97, 19.2], [3.15, 8.02, 19.81], [3.15, 11.11, 20.4], [3.16, 14.2, 21.07], [1.58, 9.25, 21.65], [1.58, 12.37, 22.22], [1.58, 15.44, 22.95], [3.15, 10.49, 23.41], [3.15, 13.66, 24.2], [-3.15, 9.01, 14.84]], "top_of_the_easiest_route_A": [[0.0, 6.82, 0.0], [1.58, 1.94, 0.0], [0.0, 3.78, 1.27], [0.0, 0.58, 1.61], [0.0, 0.58, 24.78], [0.0, 3.78, 25.11], [-1.58, 14.86, 0.0], [0.0, 9.97, 0.0], [-1.58, 11.81, 1.27], [-1.58, 8.61, 1.61], [-1.58, 8.61, 24.78], [-1.58, 11.81, 25.11], [1.58, 14.86, 0.0], [3.15, 9.97, 0.0], [1.58, 11.81, 1.27], [1.58, 8.61, 1.61], [1.58, 8.61, 24.78], [1.58, 11.81, 25.11], [1.58, 5.63, 2.19], [1.58, 2.45, 2.97], [0.0, 7.4, 3.45], [0.0, 4.33, 4.16], [0.0, 1.2, 4.73], [1.58, 6.16, 5.32], [1.58, 3.06, 5.98], [1.58, -0.03, 6.58], [0.0, 4.92, 7.19], [0.0, 1.82, 7.84], [1.57, 6.77, 8.44], [1.58, 3.65, 9.01], [1.59, 0.58, 9.71], [0.0, 5.53, 10.21], [0.02, 2.37, 10.92], [1.58, 7.42, 11.55], [1.56, 4.22, 11.92], [1.56, 1.23, 13.19], [-0.0, 6.08, 13.18], [1.57, 4.28, 14.47], [1.57, 7.48, 14.8], [0.02, 2.45, 15.44], [0.03, 5.65, 16.21], [1.57, 0.67, 16.65], [1.58, 3.72, 17.38], [1.58, 6.84, 17.96], [-0.0, 1.88, 18.54], [0.0, 4.98, 19.2], [1.58, 0.03, 19.8], [1.58, 3.11, 20.4], [1.58, 6.2, 21.06], [0.0, 1.24, 21.65], [0.0, 4.36, 22.22], [0.0, 7.42, 22.94], [1.58, 2.47, 23.41], [1.58, 5.63, 24.2], [0.0, 13.66, 2.19], [0.0, 10.48, 2.97], [-1.57, 15.43, 3.45], [-1.57, 12.36, 4.16], [-1.57, 9.24, 4.73], [0.0, 14.19, 5.32], [0.0, 11.09, 5.98], [0.01, 8.01, 6.58], [-1.57, 12.95, 7.19], [-1.57, 9.85, 7.84], [0.0, 14.8, 8.43], [0.0, 11.68, 9.02], [-0.0, 8.62, 9.72], [-1.57, 13.56, 10.21], [-1.58, 10.4, 10.97], [0.02, 15.42, 11.52], [-0.03, 12.26, 11.93], [-0.04, 9.23, 13.17], [-1.59, 14.11, 13.18], [-0.0, 12.36, 14.48], [-0.0, 15.54, 14.78], [-1.56, 10.48, 15.4], [-1.57, 13.64, 16.17], [-0.01, 8.69, 16.66], [0.0, 11.75, 17.38], [-0.0, 14.88, 17.95], [-1.57, 9.91, 18.53], [-1.57, 13.01, 19.19], [0.0, 8.06, 19.8], [0.0, 11.14, 20.4], [0.0, 14.24, 21.06], [-1.58, 9.27, 21.65], [-1.57, 12.4, 22.22], [-1.57, 15.45, 22.93], [0.0, 10.5, 23.41], [0.0, 13.67, 24.2], [3.15, 13.66, 2.19], [3.15, 10.48, 2.97], [1.58, 15.43, 3.45], [1.58, 12.36, 4.16], [1.58, 9.24, 4.73], [3.15, 14.19, 5.32], [3.15, 11.09, 5.98], [3.16, 8.01, 6.58], [1.58, 12.95, 7.2], [1.58, 9.85, 7.84], [3.15, 14.8, 8.44], [3.16, 11.68, 9.02], [3.16, 8.61, 9.72], [1.59, 13.55, 10.23], [1.55, 10.4, 10.94], [3.16, 15.45, 11.57], [3.13, 12.2, 11.97], [3.17, 9.14, 13.02], [1.56, 14.15, 13.19], [3.14, 12.5, 14.58], [3.16, 15.56, 14.79], [1.6, 10.45, 15.38], [1.56, 13.68, 16.21], [3.15, 8.69, 16.67], [3.15, 11.75, 17.39], [3.15, 14.88, 17.96], [1.57, 9.91, 18.54], [1.58, 13.01, 19.2], [3.15, 8.06, 19.8], [3.15, 11.14, 20.41], [3.15, 14.24, 21.06], [1.58, 9.27, 21.65], [1.58, 12.4, 22.22], [1.58, 15.45, 22.94], [3.15, 10.5, 23.41], [3.15, 13.67, 24.2], [2.49, 10.87, 13.52]]}, "run_times": ["search for forms and paths on the learned potential PET-MAD, 14 runs (126 to 129 atoms): 1 to 1,624 s each on 8 vCPUs (AMD EPYC, AMD EPYC 9755, Intel Xeon).", "search for forms and paths on the learned potential PET-MAD, 2 runs (126 to 127 atoms): 20 to 846 s each on 16 vCPUs (Intel Xeon, Intel Xeon 6975P-C).", "r²SCAN relaxations of forms, paths and saddles in the DFT code, 31 runs (126 to 129 atoms): 30 to 3,513 s each on 8 vCPUs (AMD EPYC, Intel Xeon).", "force constants on the learned potential PET-MAD, from which DFT's optimiser starts (126 atoms): 38 s on 8 vCPUs (AMD EPYC 9755).", "r²SCAN relaxations of forms, paths and saddles in the DFT code (126 atoms): 15 s on one H100.", "r²SCAN single point, with a search for lower electronic states, in the DFT code, 19 runs (126 to 129 atoms): 36 to 81 s each on one H100.", "PBEsol stresses of the perfect crystal, for its lattice, in the DFT code (1 atoms): 5 s on 16 vCPUs (AMD EPYC).", "PBEsol single point, with a search for lower electronic states, in the DFT code, 10 runs (126 to 129 atoms): 26 to 46 s each on one H100.", "RPBE stresses of the perfect crystal, for its lattice, in the DFT code (1 atoms): 4 s on 16 vCPUs (AMD EPYC).", "RPBE single point, with a search for lower electronic states, in the DFT code, 10 runs (126 to 129 atoms): 18 to 35 s each on one H100.", "r²SCAN relaxations of forms, paths and saddles in the DFT code, in which at least one calculation stopped for want of memory, 5 runs: 997 to 2,692 s each on 8 vCPUs (Intel Xeon).", "r²SCAN relaxations of forms, paths and saddles in the DFT code, 5 runs (127 atoms): 728 to 1,854 s each on 16 vCPUs (AMD EPYC, Intel Xeon).", "r²SCAN single point, with a search for lower electronic states, in the DFT code (128 atoms): 387 s on 16 vCPUs (AMD EPYC).", "PBEsol single point, with a search for lower electronic states, in the DFT code (128 atoms): 217 s on 16 vCPUs (AMD EPYC).", "RPBE single point, with a search for lower electronic states, in the DFT code (128 atoms): 160 s on 16 vCPUs (AMD EPYC)."]}